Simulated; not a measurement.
{"series": "The 180° wall on (010), with the tetragonal pattern reversed and the polar layers in register, which is locally Pbca, moving so that the threefold oxygens pass through the cations' plane, into the next tetrahedron along c, with N in place of O, with a charge of −1, at (0.25, 0.75, 0.25) of the non-polar parent's cell, in a supercell of 168 sites", "what_changes": "the crystal", "about": "These values are gathered from the members' own records, and the series may have further members that aren't given here. A pair of members is compared in the methods that have both. The methods disagree on it if two put it in opposite orders, each by more than any stated margin, and it's otherwise too close to tell if one is within that margin. Signs are counted likewise. A percentage is null where the mean size is within the margin. Agreement between methods doesn't show that they're right.", "quantities": [{"quantity": "the defect's binding energy to the wall, in eV", "methods_and_checks": ["Plane-wave PAW DFT at 0 K in the DFT code. The structures are r²SCAN+rVV10's, and the other methods are single points on those, scaled to their own lattices. No measured binding energy was found. In cells of 1.5 to 2.25 times the area, those of 54 cases in wurtzites changed on average by 7% of their mean size (one more took another form), three in PbTiO₃ by 27% and nine in HfO₂ by 23%."], "members": [{"member": "HfO₂", "r²SCAN+rVV10": 0.049, "r²SCAN": 0.056, "PBEsol": 0.049, "LDA": 0.043, "HSE06": 0.061}, {"member": "Hf₀.₅Zr₀.₅O₂ (ordered, in planes that alternate along c)", "r²SCAN+rVV10": 0.046, "r²SCAN": 0.05, "PBEsol": 0.045, "LDA": 0.042, "HSE06": 0.054}, {"member": "ZrO₂", "r²SCAN+rVV10": 0.05, "r²SCAN": 0.058, "PBEsol": 0.05, "LDA": 0.043, "HSE06": 0.064}], "agreement": {"margin": 0.02, "all methods": {"on_each_member's_sign": {"agree": 3, "disagree": 0}, "on_each_pair's_order": {"agree": 0, "disagree": 0, "too_close_to_tell": 3}}, "r²SCAN against r²SCAN+rVV10": {"on_each_member's_sign": {"agree": 3, "disagree": 0}, "on_each_pair's_order": {"agree": 0, "disagree": 0, "too_close_to_tell": 3}, "mean_difference": 0.00633, "mean_absolute_difference_as_percent_of_the_mean_size": 13.1, "mean_absolute_difference_in_changes_between_members_as_percent_of_their_mean_size": null}, "PBEsol against r²SCAN+rVV10": {"on_each_member's_sign": {"agree": 3, "disagree": 0}, "on_each_pair's_order": {"agree": 0, "disagree": 0, "too_close_to_tell": 3}, "mean_difference": -0.000333, "mean_absolute_difference_as_percent_of_the_mean_size": 0.7, "mean_absolute_difference_in_changes_between_members_as_percent_of_their_mean_size": null}, "LDA against r²SCAN+rVV10": {"on_each_member's_sign": {"agree": 3, "disagree": 0}, "on_each_pair's_order": {"agree": 0, "disagree": 0, "too_close_to_tell": 3}, "mean_difference": -0.00567, "mean_absolute_difference_as_percent_of_the_mean_size": 11.7, "mean_absolute_difference_in_changes_between_members_as_percent_of_their_mean_size": null}, "HSE06 against r²SCAN+rVV10": {"on_each_member's_sign": {"agree": 3, "disagree": 0}, "on_each_pair's_order": {"agree": 0, "disagree": 0, "too_close_to_tell": 3}, "mean_difference": 0.0113, "mean_absolute_difference_as_percent_of_the_mean_size": 23.4, "mean_absolute_difference_in_changes_between_members_as_percent_of_their_mean_size": null}}}, {"quantity": "the barrier of the step through the defect, as the mean of its two directions, less the clean wall's, in eV", "methods_and_checks": ["Plane-wave PAW DFT at 0 K in the DFT code. The structures are r²SCAN+rVV10's, and the other methods are single points on those, scaled to their own lattices. These barriers are for a periodic cell, and none has been checked against a measurement. In AlN eight defects' effects on one changed by 100% of their mean size, on average, in a cell of twice the area."], "members": [{"member": "HfO₂", "note": "Switching carries the defect along, and a wall that leaves it behind wasn't calculated.", "r²SCAN+rVV10": 0.013, "r²SCAN": 0.026, "PBEsol": 0.017, "LDA": 0.004, "HSE06": 0.025}, {"member": "Hf₀.₅Zr₀.₅O₂ (ordered, in planes that alternate along c)", "note": "Switching carries the defect along, and a wall that leaves it behind wasn't calculated.", "r²SCAN+rVV10": 0.022, "r²SCAN": 0.034, "PBEsol": 0.024, "LDA": 0.01, "HSE06": 0.034}, {"member": "ZrO₂", "note": "Switching carries the defect along, and a wall that leaves it behind wasn't calculated.", "r²SCAN+rVV10": -0.017, "r²SCAN": -0.006, "PBEsol": -0.011, "LDA": -0.025, "HSE06": -0.003}], "agreement": {"margin": 0.02, "all methods": {"on_each_member's_sign": {"agree": 0, "disagree": 0, "too_close_to_tell": 3}, "on_each_pair's_order": {"agree": 2, "disagree": 0, "too_close_to_tell": 1}}, "r²SCAN against r²SCAN+rVV10": {"on_each_member's_sign": {"agree": 1, "disagree": 0, "too_close_to_tell": 2}, "on_each_pair's_order": {"agree": 2, "disagree": 0, "too_close_to_tell": 1}, "mean_difference": 0.012, "mean_absolute_difference_as_percent_of_the_mean_size": null, "mean_absolute_difference_in_changes_between_members_as_percent_of_their_mean_size": 5.1}, "PBEsol against r²SCAN+rVV10": {"on_each_member's_sign": {"agree": 1, "disagree": 0, "too_close_to_tell": 2}, "on_each_pair's_order": {"agree": 2, "disagree": 0, "too_close_to_tell": 1}, "mean_difference": 0.004, "mean_absolute_difference_as_percent_of_the_mean_size": null, "mean_absolute_difference_in_changes_between_members_as_percent_of_their_mean_size": 10.3}, "LDA against r²SCAN+rVV10": {"on_each_member's_sign": {"agree": 0, "disagree": 0, "too_close_to_tell": 3}, "on_each_pair's_order": {"agree": 2, "disagree": 0, "too_close_to_tell": 1}, "mean_difference": -0.00967, "mean_absolute_difference_as_percent_of_the_mean_size": null, "mean_absolute_difference_in_changes_between_members_as_percent_of_their_mean_size": 10.3}, "HSE06 against r²SCAN+rVV10": {"on_each_member's_sign": {"agree": 1, "disagree": 0, "too_close_to_tell": 2}, "on_each_pair's_order": {"agree": 2, "disagree": 0, "too_close_to_tell": 1}, "mean_difference": 0.0127, "mean_absolute_difference_as_percent_of_the_mean_size": null, "mean_absolute_difference_in_changes_between_members_as_percent_of_their_mean_size": 5.1}}}, {"quantity": "the highest climb to pass the defect, in the harder direction, less the clean wall's barrier, in eV", "methods_and_checks": ["Plane-wave PAW DFT at 0 K in the DFT code. The structures are r²SCAN+rVV10's, and the other methods are single points on those, scaled to their own lattices. These barriers are for a periodic cell, and none has been checked against a measurement. In AlN eight defects' effects on one changed by 100% of their mean size, on average, in a cell of twice the area."], "members": [{"member": "HfO₂", "note": "Switching carries the defect along, and a wall that leaves it behind wasn't calculated.", "r²SCAN+rVV10": 0.082, "r²SCAN": 0.093, "PBEsol": 0.083, "LDA": 0.075, "HSE06": 0.103}, {"member": "Hf₀.₅Zr₀.₅O₂ (ordered, in planes that alternate along c)", "note": "Switching carries the defect along, and a wall that leaves it behind wasn't calculated.", "r²SCAN+rVV10": 0.076, "r²SCAN": 0.085, "PBEsol": 0.076, "LDA": 0.071, "HSE06": 0.092}, {"member": "ZrO₂", "note": "Switching carries the defect along, and a wall that leaves it behind wasn't calculated.", "r²SCAN+rVV10": 0.063, "r²SCAN": 0.074, "PBEsol": 0.065, "LDA": 0.057, "HSE06": 0.085}], "agreement": {"margin": 0.02, "all methods": {"on_each_member's_sign": {"agree": 3, "disagree": 0}, "on_each_pair's_order": {"agree": 0, "disagree": 0, "too_close_to_tell": 3}}, "r²SCAN against r²SCAN+rVV10": {"on_each_member's_sign": {"agree": 3, "disagree": 0}, "on_each_pair's_order": {"agree": 0, "disagree": 0, "too_close_to_tell": 3}, "mean_difference": 0.0103, "mean_absolute_difference_as_percent_of_the_mean_size": 14.0, "mean_absolute_difference_in_changes_between_members_as_percent_of_their_mean_size": null}, "PBEsol against r²SCAN+rVV10": {"on_each_member's_sign": {"agree": 3, "disagree": 0}, "on_each_pair's_order": {"agree": 0, "disagree": 0, "too_close_to_tell": 3}, "mean_difference": 0.001, "mean_absolute_difference_as_percent_of_the_mean_size": 1.4, "mean_absolute_difference_in_changes_between_members_as_percent_of_their_mean_size": null}, "LDA against r²SCAN+rVV10": {"on_each_member's_sign": {"agree": 3, "disagree": 0}, "on_each_pair's_order": {"agree": 0, "disagree": 0, "too_close_to_tell": 3}, "mean_difference": -0.006, "mean_absolute_difference_as_percent_of_the_mean_size": 8.1, "mean_absolute_difference_in_changes_between_members_as_percent_of_their_mean_size": null}, "HSE06 against r²SCAN+rVV10": {"on_each_member's_sign": {"agree": 3, "disagree": 0}, "on_each_pair's_order": {"agree": 0, "disagree": 0, "too_close_to_tell": 3}, "mean_difference": 0.0197, "mean_absolute_difference_as_percent_of_the_mean_size": 26.7, "mean_absolute_difference_in_changes_between_members_as_percent_of_their_mean_size": null}}}]}